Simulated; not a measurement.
{"property": "nucleation of a metal on a surface: a small cluster, flat against heaped", "metal": "Mo", "atoms": 2, "substrate": "α-cristobalite SiO₂(101) with 4.9 NH₂ per nm²", "series": ["Mo clusters on α-cristobalite SiO₂(101) with 4.9 NH₂ per nm², by the number of atoms", "Clusters of 2 atoms on α-cristobalite SiO₂(101) with 4.9 NH₂ per nm², by the metal", "Clusters of 2 Mo atoms, by the substrate"], "slab": "The slab was cut from the bulk crystal, with two sheets of tetrahedra. Its lowest layers are held at the bulk's places, and their cut bonds are capped with H. Its top was annealed with the learned potential PET-MAD-S 1.6, and r²SCAN+rVV10 then chose among several forms. Its cell has 120 atoms. Its top sheet keeps the crystal's tilts. So a structure in which the slab's atoms have moved far can count some of that gain as binding.", "method": "Plane-wave PAW DFT, with a dipole correction, a 2×2 k-mesh and 0.03 eV of Gaussian smearing, from which the energies are extrapolated to none. r²SCAN+rVV10 (cutoff 570 eV) chose the structures. PBEsol (510 eV) and rev-vdW-DF2 (510 eV) relaxed those again wherever they give a value, with no wider search. All are on r²SCAN+rVV10's lattice. HSE06+D3(BJ) (510 eV) gives single points on r²SCAN+rVV10's structures. In the DFT code each final energy had a search for lower electronic states with collinear spins, which doesn't try every magnetic order. There is no spin–orbit, zero-point or thermal term, and no vibrations were calculated. The free atom is in each method's lowest state, which needn't be the real atom's.", "search": "The learned potentials PET-MAD-S v1.6.0 and PET-OMat-S v1.0.0 (with D3) and a third one relaxed 350 random, grown and altered starts, and any that split or came within 4.3 Å of its periodic image was dropped. r²SCAN+rVV10 at 450 eV on a 1×1 k-mesh shifted off Γ began to relax 16 of their low structures, and went on with 8, of which 3 had the full settings. A potential also chose some of the relaxations' steps, but every structure here ends on DFT's own forces (at most 0.06 eV/Å, or 0.08 in the other relaxed methods).", "definitions": "A cluster is heaped if an atom sits on top of others, or stands over 1.2 Å above one and clearly further from the slab, so an upright one counts. Any other is called flat, and can be tilted, puckered or even three-dimensional. Either may be a saddle. One under which a bond of the slab has parted counts apart, as reacted. Reactions, alloying and defects weren't searched for. But for their difference, the energies are of the lower of flat and heaped, and a positive binding is a gain.", "known_errors": "This method missed our own marks against measurements. In r²SCAN+rVV10, dimers' binding on metals had a median error of 47% (0.09 eV; always guessing the measured median gives 34%), too strong in 6 of 14, with the right sign in 10 of 11 changes over 0.1 eV. Lone atoms' binding, nearly all on metals, had a median error of 26% (0.53 eV; always guessing the measured median gives 15%), too strong in 21 of 26, with the right sign in 48 of 62 changes over 0.1 eV. Whether the flat cluster of six is the lower gave the observed wetting in 50 of 59 pairs, and wrongly said 'wets' in 9 and 'does not wet' in 0, while guessing that metals alone are wetted gets 50. No nitride, silica or passivated face was among these. A search of twice the effort from another seed, on 25 random pairs of this sort, ended over 0.1 eV lower for 8 of 129 structures and as much higher for 1 (by at most 1.2 eV, or 11% of that one's binding against free atoms). It found 6 forms that the first hadn't, and missed 3. With a denser mesh (and a metal one layer thicker) or a wider sheet, the binding per atom of 12 clusters of four against free atoms moved by at most 0.09 eV (2%). Heaped less flat moved by at most 0.11 eV (10% of its mean size), but for one case whose new search missed the lowest heap, by 2.0 eV.", "doubts": ["Some of these results are doubtful; see the notes after them."], "energies_eV": {"heaped less flat, for the whole cluster (positive if flat is lower)": {"r²SCAN+rVV10": -0.1, "PBEsol": 0.03, "rev-vdW-DF2": -0.03, "HSE06+D3(BJ)": -0.19}, "binding per atom, against lone adatoms": {"r²SCAN+rVV10": 1.42, "PBEsol": 2.59, "rev-vdW-DF2": 2.35, "HSE06+D3(BJ)": 1.26}, "binding of the last atom, against a lone adatom": {"r²SCAN+rVV10": 2.84, "PBEsol": 5.18, "rev-vdW-DF2": 4.69, "HSE06+D3(BJ)": 2.52}, "energy per atom over the bulk metal": {"r²SCAN+rVV10": 4.04, "PBEsol": 4.12, "rev-vdW-DF2": 3.91}, "binding per atom, against free atoms": {"r²SCAN+rVV10": 1.95, "PBEsol": 3.0, "rev-vdW-DF2": 2.85, "HSE06+D3(BJ)": 1.93}}, "agreement_on_the_sign": {"heaped less flat, for the whole cluster (positive if flat is lower)": "too close to tell, as a value is within 0.05 eV of zero", "binding per atom, against lone adatoms": "all 4 methods agree"}, "structures_in_r²SCAN+rVV10": {"surface_cell_ang": [[12.86, 0.0], [-2.05, 12.69]], "flat": {"shape": "a line", "raised_atoms": 0, "distances_between_neighbours_ang": [1.98], "each_atom's_nearest_in_the_slab_ang": ["N 2.29, N 2.31, H 2.47", "N 2.35, H 2.65"], "heights_over_the_clean_slab's_highest_atom_but_H_ang": [0.45, 1.25], "largest_move_of_a_slab_atom_but_H_ang": 0.56, "bader_charge_e": 0.11, "atoms'_Hirshfeld_moments_muB": [1.1, -1.2], "moment_of_the_cell_muB": 0.0, "highest_filled_and_lowest_empty_level_on_the_mesh_from_the_vacuum_eV": [-2.92, -1.66], "binding_within_the_cluster_lifted_off_and_frozen_eV": 2.58, "binding_of_that_frozen_cluster_to_the_slab_eV": 1.23, "distance_to_its_periodic_image_ang": 11.1, "atoms_from_its_middle_ang": ["Mo 0.90 -0.06 -0.40", "Mo -0.90 0.06 0.40"], "nearest_slab_atoms_ang": ["N 1.63 2.10 -0.65", "N 1.55 -2.18 -1.07", "N -2.43 1.05 -1.10", "H 0.79 2.39 -0.15", "H 0.85 -2.70 -0.54", "H -2.18 2.01 -0.86", "H 2.46 -2.34 -0.64", "H -3.37 0.88 -0.75", "H 2.45 2.32 -0.09", "Si 1.76 2.56 -2.31"]}, "heaped": {"shape": "a line", "raised_atoms": 1, "distances_between_neighbours_ang": [2.0], "each_atom's_nearest_in_the_slab_ang": ["H 3.20", "N 2.45, N 2.51, N 2.54, H 2.59, H 2.63, H 2.74"], "heights_over_the_clean_slab's_highest_atom_but_H_ang": [2.53, 0.61], "largest_move_of_a_slab_atom_but_H_ang": 0.24, "bader_charge_e": 0.02, "atoms'_Hirshfeld_moments_muB": [2.0, -1.7], "moment_of_the_cell_muB": 0.0, "highest_filled_and_lowest_empty_level_on_the_mesh_from_the_vacuum_eV": [-3.19, -1.7], "binding_within_the_cluster_lifted_off_and_frozen_eV": 2.59, "binding_of_that_frozen_cluster_to_the_slab_eV": 1.32, "distance_to_its_periodic_image_ang": 12.6, "atoms_from_its_middle_ang": ["Mo -0.16 -0.22 0.96", "Mo 0.16 0.22 -0.96"], "nearest_slab_atoms_ang": ["N 1.57 2.16 -1.46", "N 1.66 -1.54 -1.92", "N -1.80 1.54 -1.91", "H 1.23 -2.12 -1.21", "H -2.32 1.09 -1.16", "H 1.07 2.80 -0.85", "H 2.42 1.89 -0.97", "H 2.59 -1.32 -1.58", "O -1.19 -0.36 -3.70", "H -1.78 2.54 -1.74"]}}, "states_in_HSE06+D3(BJ)": {"flat": {"moment_of_the_cell_muB": 0.0, "highest_filled_and_lowest_empty_level_on_the_mesh_from_the_vacuum_eV": [-2.91, -1.59]}, "heaped": {"moment_of_the_cell_muB": 0.0, "highest_filled_and_lowest_empty_level_on_the_mesh_from_the_vacuum_eV": [-3.27, -1.64]}, "clean slab": {"band_edges_from_the_vacuum_on_a_2x2_mesh_through_Gamma_eV": [-6.7, -0.61]}, "D3's_part_of_heaped_less_flat_which_can_jump_with_coordination_eV": 0.13}, "lone_adatom": {"binding_against_the_free_atom_eV": {"r²SCAN+rVV10": 0.53, "PBEsol": 0.41, "rev-vdW-DF2": 0.5, "HSE06+D3(BJ)": 0.67}, "in_r²SCAN+rVV10": {"each_atom's_nearest_in_the_slab_ang": ["N 2.59"], "heights_over_the_clean_slab's_highest_atom_but_H_ang": [1.16], "largest_move_of_a_slab_atom_but_H_ang": 0.36, "bader_charge_e": 0.05, "atoms'_Hirshfeld_moments_muB": [5.6], "moment_of_the_cell_muB": 6.0, "highest_filled_and_lowest_empty_level_on_the_mesh_from_the_vacuum_eV": [-3.2, -1.22]}}, "free_atom's_unpaired_electrons": {"r²SCAN+rVV10": 6.0, "PBEsol": 6.0, "rev-vdW-DF2": 6.0, "HSE06+D3(BJ)": 6.0}, "bulk_metal_cohesive_energy_eV": {"r²SCAN+rVV10": 5.99, "PBEsol": 7.12, "rev-vdW-DF2": 6.76}, "clean_slab_in_r²SCAN+rVV10": {"band_edges_from_the_vacuum_on_a_2x2_mesh_through_Gamma_eV": [-5.94, -0.5]}, "notes_on_the_results": {"doubts": ["Under the heaped cluster, a slab atom over 4.5 Å away moved by 1.1 Å, so its energy may include a change of the surface itself.", "The program questioned the state or energy of the lone adatom in HSE06+D3(BJ) (dispersion_reference_change)."]}, "run_times": ["relaxations with a learned potential, and not DFT, 6 runs (121 to 122 atoms): 1 to 17 s each on one shared H100.", "search for a cluster's structures on the learned potential PET-MAD-S v1.6.0, 2 runs (121 to 122 atoms): 488 to 1,163 s each on 8 vCPUs (AMD EPYC, Intel Xeon).", "search for a cluster's structures on the learned potential PET-OMat-S v1.0.0, 2 runs (121 to 122 atoms): 559 to 705 s each on 8 vCPUs (AMD EPYC, Intel Xeon).", "r²SCAN+rVV10 points of a first look at a cluster, in the DFT code, 15 runs (121 to 122 atoms): 292 to 802 s each on 8 vCPUs (AMD EPYC 9755, Intel Xeon).", "r²SCAN+rVV10 points of a first look at a cluster (first steps chosen on PET-MAD-S v1.6.0, corrected to them), in the DFT code, 5 runs (121 to 122 atoms): 471 to 943 s each on 8 vCPUs (AMD EPYC 9755, Intel Xeon).", "r²SCAN+rVV10 points of a first look at a cluster (first steps chosen on PET-OMat-S v1.0.0, corrected to them), in the DFT code, 4 runs (121 to 122 atoms): 320 to 567 s each on 8 vCPUs (AMD EPYC 9755).", "r²SCAN+rVV10 points that relax a cluster, in the DFT code, 9 runs (121 to 122 atoms): 209 to 650 s each on 8 vCPUs (AMD EPYC 9755, Intel Xeon).", "r²SCAN+rVV10 points that relax a cluster (first steps chosen on PET-MAD-S v1.6.0, corrected to them), in the DFT code, 3 runs (122 atoms): 140 to 550 s each on 8 vCPUs (AMD EPYC 9755, Intel Xeon).", "r²SCAN+rVV10 points that relax a cluster, with the search for lower states (first steps chosen on PET-MAD-S v1.6.0, corrected to them), in the DFT code (122 atoms): 298 s on 16 vCPUs (AMD EPYC).", "r²SCAN+rVV10 points that relax a cluster, with the search for lower states, in the DFT code, 4 runs (121 to 122 atoms): 406 to 912 s each on 16 vCPUs (Intel Xeon, Intel Xeon Platinum 8488C).", "PBEsol points that relax a cluster, with the search for lower states (first steps chosen on PET-MAD-S v1.6.0, corrected to them), in the DFT code (122 atoms): 1,167 s on 16 vCPUs (Intel Xeon).", "rev-vdW-DF2 points that relax a cluster, with the search for lower states (first steps chosen on PET-MAD-S v1.6.0, corrected to them), in the DFT code (122 atoms): 921 s on 16 vCPUs (AMD EPYC 9755).", "HSE06+D3(BJ) single point of a cluster on its slab, with the search for lower states, in the DFT code, 3 runs (121 to 122 atoms): 2,064 to 4,297 s each on 32 vCPUs (AMD EPYC 9755, Intel Xeon).", "r²SCAN+rVV10 single points of a cluster lifted off its slab, with the search for lower states, in the DFT code, 2 runs (2 atoms): 104 to 140 s each on 8 vCPUs (AMD EPYC 9755, Intel Xeon).", "PBEsol points that relax a cluster, with the search for lower states, in the DFT code, 2 runs (121 to 122 atoms): 522 to 816 s each on 16 vCPUs (Intel Xeon).", "rev-vdW-DF2 points that relax a cluster, with the search for lower states, in the DFT code, 2 runs (121 to 122 atoms): 180 to 742 s each on 16 vCPUs (AMD EPYC, AMD EPYC 9755).", "r²SCAN+rVV10 relaxation of a clean slab (120 atoms): 215 s on 16 vCPUs (AMD EPYC).", "test of whether clusters break a slab's bonds, on the learned potential PET-MAD-S v1.6.0 (124 atoms): 517 s on 4 vCPUs (AMD EPYC).", "test of whether clusters break a slab's bonds, on the learned potential PET-OMat-S v1.0.0 (124 atoms): 376 s on 4 vCPUs (AMD EPYC).", "drawing of a cluster's random starts, 14 runs (121 to 126 atoms): 2 to 4 s each on 4 vCPUs (AMD EPYC, Intel Xeon).", "PBEsol relaxation of a clean slab, 2 runs (120 atoms): 214 to 246 s each on 16 vCPUs (Intel Xeon).", "rev-vdW-DF2 relaxation of a clean slab, 2 runs (120 atoms): 66 to 260 s each on 16 vCPUs (AMD EPYC, Intel Xeon).", "r²SCAN+rVV10 single point of a clean slab, with the search for lower states, in the DFT code (120 atoms): 260 s on 16 vCPUs (Intel Xeon).", "r²SCAN+rVV10 states of a free atom in the DFT code (1 atoms): 34 s on 8 vCPUs (AMD EPYC).", "r²SCAN+rVV10 relaxation of a bulk metal in the DFT code (1 atoms): 11 s on 8 vCPUs (AMD EPYC).", "r²SCAN+rVV10 single point of a clean slab, for its band edges, in the DFT code (120 atoms): 12 s on 32 vCPUs (AMD EPYC).", "PBEsol single point of a clean slab, with the search for lower states, in the DFT code (120 atoms): 73 s on 16 vCPUs (AMD EPYC).", "PBEsol states of a free atom in the DFT code (1 atoms): 13 s on 8 vCPUs (AMD EPYC).", "PBEsol relaxation of a bulk metal in the DFT code (1 atoms): 8 s on 8 vCPUs (AMD EPYC).", "rev-vdW-DF2 single point of a clean slab, with the search for lower states, in the DFT code (120 atoms): 179 s on 16 vCPUs (Intel Xeon).", "rev-vdW-DF2 states of a free atom in the DFT code (1 atoms): 24 s on 8 vCPUs (AMD EPYC).", "rev-vdW-DF2 relaxation of a bulk metal in the DFT code (1 atoms): 8 s on 8 vCPUs (AMD EPYC).", "HSE06+D3(BJ) single point of a clean slab, with the search for lower states, in the DFT code (120 atoms): 1,652 s on 32 vCPUs (AMD EPYC 9755).", "HSE06+D3(BJ) states of a free atom in the DFT code (1 atoms): 25 s on 8 vCPUs (AMD EPYC).", "HSE06+D3(BJ) single point of a clean slab, for its band edges, in the DFT code (120 atoms): 156 s on 32 vCPUs (AMD EPYC 9755)."]}